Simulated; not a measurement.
{"series": "Selective deposition: each precursor on a layer of EtSH [ethanethiol] on bare Cu(111)", "what_changes": "the precursor", "about": "These values are gathered from the members' own records, and the series may have further members that aren't given here. A pair of members is compared in the methods that have both. The methods disagree on it if two put it in opposite orders, each by more than any stated margin, and it's otherwise too close to tell if one is within that margin. Signs are counted likewise. A percentage is null where the mean size is within the margin. Agreement between methods doesn't show that they're right.", "quantities": [{"quantity": "the whole precursor's adsorption energy on the full layer, in eV", "methods_and_checks": ["Plane-wave PAW DFT on slabs in the DFT code. Learned potentials proposed the structures, r²SCAN+rVV10 converged them, and any other method is a single point on those. Energies have no zero-point terms. Each member has the fastest of its searched reactions, by transition-state theory at 250 °C and 10 Pa, so the sort can change along the series. A product can fall back until its by-product leaves, or until a further step uses it up, which is assumed to take a second. An H atom that splits off an arriving molecule on a metal is assumed not to return. The layer is one packing in a small periodic cell, on an ideal slab, and a missing molecule repeats in every cell. A real layer has a range of gaps, and boundaries and dirt, and can spread aside to make room. A co-reactant can also change it, as by hydrolysing a silane's remaining ligands. So these numbers don't say whether a real film grows. No barrier in a layer has been checked against a measurement. Forty cases on layers were searched again, from another seed and with twice the effort. In r²SCAN+rVV10, 76 bound states moved by 0.06 eV on average (5% of the binding), and three were lower by 0.2 to 0.9 eV. 126 reactions' tops moved by 0.15 eV (13% of their mean distance from the gas's level): 12 were lower by 0.2 to 1.3 eV, and 14 higher by 0.2 to 1.0. So the fastest rate at 250 °C moved over a hundredfold on 17 of 75 faces. Both searches share their potentials and their rules for sites, and can miss the same path. These are calculated steps on ideal slabs, and no forecast of whether or where a film grows, even where the methods agree. A rule that we built on such steps called 22 of 50 published cases of selective deposition rightly (44%), where always saying “no selectivity” gets 25."], "members": [{"member": "HfCl₄ [hafnium tetrachloride]", "r²SCAN+rVV10": -0.32, "rev-vdW-DF2": -0.27, "optB88-vdW": -0.42}, {"member": "RuO₄ [ruthenium tetroxide]", "note": "It's held by a transfer of charge, with no bond, and so this depends on its coverage.", "r²SCAN+rVV10": -1.06, "rev-vdW-DF2": -0.85, "optB88-vdW": -1.0}]}, {"quantity": "the energy of the fastest reaction's top on the full layer, from the reactants, in eV", "methods_and_checks": ["Plane-wave PAW DFT on slabs in the DFT code. Learned potentials proposed the structures, r²SCAN+rVV10 converged them, and any other method is a single point on those. Energies have no zero-point terms. Each member has the fastest of its searched reactions, by transition-state theory at 250 °C and 10 Pa, so the sort can change along the series. A product can fall back until its by-product leaves, or until a further step uses it up, which is assumed to take a second. An H atom that splits off an arriving molecule on a metal is assumed not to return. The layer is one packing in a small periodic cell, on an ideal slab, and a missing molecule repeats in every cell. A real layer has a range of gaps, and boundaries and dirt, and can spread aside to make room. A co-reactant can also change it, as by hydrolysing a silane's remaining ligands. So these numbers don't say whether a real film grows. No barrier in a layer has been checked against a measurement. Forty cases on layers were searched again, from another seed and with twice the effort. In r²SCAN+rVV10, 76 bound states moved by 0.06 eV on average (5% of the binding), and three were lower by 0.2 to 0.9 eV. 126 reactions' tops moved by 0.15 eV (13% of their mean distance from the gas's level): 12 were lower by 0.2 to 1.3 eV, and 14 higher by 0.2 to 1.0. So the fastest rate at 250 °C moved over a hundredfold on 17 of 75 faces. Both searches share their potentials and their rules for sites, and can miss the same path. These are calculated steps on ideal slabs, and no forecast of whether or where a film grows, even where the methods agree. A rule that we built on such steps called 22 of 50 published cases of selective deposition rightly (44%), where always saying “no selectivity” gets 25."], "members": [{"member": "HfCl₄ [hafnium tetrachloride]", "note": "[C₂H₅S]* + HfCl₄ → Cl* + [C₂H₅S]HfCl₃, where the inhibitor's group is in square brackets. Its top is a constrained structure, and no saddle.", "rev-vdW-DF2": 1.05, "optB88-vdW": 0.83}, {"member": "RuO₄ [ruthenium tetroxide]", "note": "[C₂H₄S]H* + RuO₄ → [C₂H₄S]ORuO₂(OH)*, where the inhibitor's group is in square brackets. Its product has a RuC₂H₅O₄ with no bond to the face or the layer. Whether that would stay wasn't calculated. Somewhere on its path other bonds changed too, or an inhibitor was pushed up.", "r²SCAN+rVV10": 0.02, "rev-vdW-DF2": 0.31, "optB88-vdW": 0.16}]}, {"quantity": "the whole precursor's adsorption energy on the layer with one molecule missing, in eV", "methods_and_checks": ["Plane-wave PAW DFT on slabs in the DFT code. Learned potentials proposed the structures, r²SCAN+rVV10 converged them, and any other method is a single point on those. Energies have no zero-point terms. Each member has the fastest of its searched reactions, by transition-state theory at 250 °C and 10 Pa, so the sort can change along the series. A product can fall back until its by-product leaves, or until a further step uses it up, which is assumed to take a second. An H atom that splits off an arriving molecule on a metal is assumed not to return. The layer is one packing in a small periodic cell, on an ideal slab, and a missing molecule repeats in every cell. A real layer has a range of gaps, and boundaries and dirt, and can spread aside to make room. A co-reactant can also change it, as by hydrolysing a silane's remaining ligands. So these numbers don't say whether a real film grows. No barrier in a layer has been checked against a measurement. Forty cases on layers were searched again, from another seed and with twice the effort. In r²SCAN+rVV10, 76 bound states moved by 0.06 eV on average (5% of the binding), and three were lower by 0.2 to 0.9 eV. 126 reactions' tops moved by 0.15 eV (13% of their mean distance from the gas's level): 12 were lower by 0.2 to 1.3 eV, and 14 higher by 0.2 to 1.0. So the fastest rate at 250 °C moved over a hundredfold on 17 of 75 faces. Both searches share their potentials and their rules for sites, and can miss the same path. These are calculated steps on ideal slabs, and no forecast of whether or where a film grows, even where the methods agree. A rule that we built on such steps called 22 of 50 published cases of selective deposition rightly (44%), where always saying “no selectivity” gets 25."], "members": [{"member": "HfCl₄ [hafnium tetrachloride]", "r²SCAN+rVV10": -1.2, "rev-vdW-DF2": -0.84, "optB88-vdW": -1.1}, {"member": "RuO₄ [ruthenium tetroxide]", "r²SCAN+rVV10": -3.02, "rev-vdW-DF2": -2.25, "optB88-vdW": -2.48}]}, {"quantity": "the energy of the fastest reaction's top on the layer with one molecule missing, from the reactants, in eV", "methods_and_checks": ["Plane-wave PAW DFT on slabs in the DFT code. Learned potentials proposed the structures, r²SCAN+rVV10 converged them, and any other method is a single point on those. Energies have no zero-point terms. Each member has the fastest of its searched reactions, by transition-state theory at 250 °C and 10 Pa, so the sort can change along the series. A product can fall back until its by-product leaves, or until a further step uses it up, which is assumed to take a second. An H atom that splits off an arriving molecule on a metal is assumed not to return. The layer is one packing in a small periodic cell, on an ideal slab, and a missing molecule repeats in every cell. A real layer has a range of gaps, and boundaries and dirt, and can spread aside to make room. A co-reactant can also change it, as by hydrolysing a silane's remaining ligands. So these numbers don't say whether a real film grows. No barrier in a layer has been checked against a measurement. Forty cases on layers were searched again, from another seed and with twice the effort. In r²SCAN+rVV10, 76 bound states moved by 0.06 eV on average (5% of the binding), and three were lower by 0.2 to 0.9 eV. 126 reactions' tops moved by 0.15 eV (13% of their mean distance from the gas's level): 12 were lower by 0.2 to 1.3 eV, and 14 higher by 0.2 to 1.0. So the fastest rate at 250 °C moved over a hundredfold on 17 of 75 faces. Both searches share their potentials and their rules for sites, and can miss the same path. These are calculated steps on ideal slabs, and no forecast of whether or where a film grows, even where the methods agree. A rule that we built on such steps called 22 of 50 published cases of selective deposition rightly (44%), where always saying “no selectivity” gets 25."], "members": [{"member": "HfCl₄ [hafnium tetrachloride]", "note": "No further reaction was searched, since in the learned potential the precursor reacts freely with the face itself. The products of scission of its Hf–Cl bond didn't keep their bonds as DFT relaxed them."}, {"member": "RuO₄ [ruthenium tetroxide]", "note": "RuO₄ → RuO₃* + O*. Its top is a constrained structure, and no saddle.", "r²SCAN+rVV10": -2.47, "rev-vdW-DF2": -1.42, "optB88-vdW": -1.61}]}]}